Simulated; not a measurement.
{"material": "R-3m LaCuO₂(01-12) on P2₁/c NdCuS₂(110)", "family": "junctions of semiconductors and insulators", "design": {"substrate": "NdCuS2", "film": "LaCuO2", "fit": 1}, "method": "One abrupt interface between two stoichiometric slabs in vacuum, at 0 K, with the film strained to the substrate. Indices are on the axes of each space group's standard setting. Each crystal was relaxed beforehand in r²SCAN+rVV10 in VASP. The learned potential PET-MAD ranked its faces and endings, and with D3 chose the arrangement, and but for magnetic metals and some other magnets set the film's thinning and inner displacements and each slab's far face, which DFT holds as they are. r²SCAN+rVV10 in our DFT code (PAW, 480 eV, dipole correction) relaxed up to 6 Å on each side of the interface, and the same atoms of each slab alone, for up to three pairs of endings. The values are those of the pair with the highest work of separation less the cost of its two cuts, which is the potential's less what the bare slabs gain in DFT. Band edges are those of the unstrained bulk crystals in HSE06, plus any spin–orbit shift from r²SCAN in VASP, lined up by the atoms' potentials in each slab's middle, and followed to the interface along any field there.", "check_against_measurements": {"summary": "The valence offsets were compared with published measurements on 103 pairs, whatever face was measured, and the conduction offsets on 40, many of them derived from measured gaps. They were 0.91 and 0.93 eV off (root mean square). Half of the valence offsets were within 0.38 eV, but 19 missed by over 1 eV, and the worst by 3.9 eV. Sorted afterwards, those with a face that is said to be made neutral by a partly filled plane, or with a warning of a field, did no better than predicting no change, and those with a gap of over 6 eV were about 1.2 eV off. The work and the dipole are unchecked. About a fifth of the library was added after this comparison: most of its magnets, ordered alloys and semimetals, every crystal of over 24 atoms, and those with Pr, Nd or a noble gas.", "properties": {"valence offset": {"bar": "missed, with a mean error in a change of 0.92 eV, against a bar of 0.35 and 1.76 for predicting no change", "least_change_taken_as_resolved": "0.95 eV"}, "conduction offset": {"bar": "missed, with a mean error in a change of 0.70 eV, against a bar of 0.35 and 1.42 for predicting no change", "least_change_taken_as_resolved": "0.95 eV"}}}, "known_limit": "Our DFT code often warns that a k-mesh, which is shifted off Γ, lacks the crystal's symmetry. For 107 bulk crystals with that warning, the HSE06 gaps were within 0.1 eV of VASP's. Its effect on the slabs is untested.", "warnings": ["The 4f electrons of Nd are held in the core, as for a trivalent atom, by pslibrary's PAW files with an added f projector that was set by agreement with VASP.", "In real NdCuS₂, 4f levels can lie inside this gap, which may then be narrower, and neither code has them.", "Nothing tests how far the two crystals would react in time, or whether this interface could be grown. Other faces, endings or oxygen contents can give very different values."], "caution": "Some of these results are doubtful; see the notes after them.", "substrate": {"formula": "NdCuS2", "space_group": "P2_1/c", "lattice_lengths_A": [6.496, 7.172, 6.826], "face": "(110)", "cells_in_the_ending": 1, "outer_planes_before_relaxing": "S, Nd at 0.5 Å, NdCuS at 1.1 Å, S₂ at 1.5 Å (the cut goes through a plane of S₂, and leaves it partly filled, with S)", "on_the_relaxed_bare_face": "each element's outermost atom lies at a depth of 0.0 Å for S, 0.8 Å for Nd and 1.3 Å for Cu", "hse06_gap_eV": 2.07, "r2scan_rvv10_gap_without_spin_orbit_coupling_eV": 1.39, "spin_orbit_coupling_included": true, "bare_ionisation_energy_eV": 4.94, "bare_electron_affinity_eV": 2.87}, "film": {"formula": "LaCuO2", "space_group": "R-3m", "lattice_lengths_A": [3.832, 3.832, 16.906], "face": "(01-12)", "cells_in_the_ending": 1, "outer_planes_before_relaxing": "O, LaCu at 0.7 Å, O at 1.3 Å", "on_the_relaxed_bare_face": "each element's outermost atom lies at a depth of 0.0 Å for O, 0.6 Å for La and 0.7 Å for Cu", "note": "The lattice lengths are the unstrained crystal's, and the bare levels the strained film's.", "hse06_gap_eV": 3.82, "r2scan_rvv10_gap_without_spin_orbit_coupling_eV": 2.72, "spin_orbit_coupling_included": true, "bare_ionisation_energy_eV": 5.54, "bare_electron_affinity_eV": 1.72}, "fit": "3 cells of LaCuO₂(01-12) on 1 of NdCuS₂(110), with [20-2-1] along [001], in 65.8 Å² and 152 atoms; the film is strained by −0.8% and −4.8% in the plane and +3.1% along its normal", "values": {"valence_offset_eV": -1.23, "conduction_offset_eV": 0.52, "work_of_separation_J_per_m2": 1.08, "shortest_distance_across_A": 2.33, "interface_dipole_eV": -0.63, "alignment": "straddling (type I), with the lower conduction edge in NdCuS₂ and the higher valence edge in NdCuS₂"}, "standard_errors": {}, "definitions": {"valence_offset_eV": "The film's valence edge less the substrate's.", "conduction_offset_eV": "The film's conduction edge less the substrate's.", "work_of_separation_J_per_m2": "The energy to part the interface into two relaxed slabs, with the film still strained.", "shortest_distance_across_A": "The shortest distance between an atom of the substrate and one of the film.", "interface_dipole_eV": "How far joining raises the film's levels against the substrate's, from where a common vacuum level puts them."}, "search": ["the learned potential PET-MAD, with D3's dispersion, relaxed 32 placings, and has a work of separation of 1.07 J/m² for this one", "NdCuS₂ ends, before relaxing and in one cell of its face, in S, Nd at 0.5 Å, NdCuS at 1.1 Å, S₂ at 1.5 Å (the cut goes through a plane of S₂, and leaves it partly filled, with S)", "LaCuO₂ ends, before relaxing and in one cell of its face, in O, LaCu at 0.7 Å, O at 1.3 Å", "the potential has no spin, and was given La in place of Nd"], "other_endings": [], "bonding": "shortest distance across 2.33 Å (O–Nd, the film's atom first); contacts within 1.17 times their covalent radii and 0.7 Å of both atoms' shortest: O–Nd 3.0 per nm² at 2.33–2.37 Å, La–S 4.6 per nm² at 2.86–3.54 Å, Cu–Nd 1.5 per nm² at 3.07 Å", "structure": {"cell_A": [[6.826, 0.0, 0.0], [-0.894, 9.635, 0.0], [0.0, 0.0, 56.0]], "symbols": "S Nd Cu Nd S S S Cu Cu S S S Nd Cu Nd S S Nd Cu Nd S S S Cu Cu S S S Nd Cu Nd S S Nd Cu Nd S S S Cu Cu S S S Nd Cu Nd S S Nd Cu Nd S S S Cu Cu S S S Nd Cu Nd S S Nd Cu Nd S S S Cu Cu S S S Nd Cu Nd S O La Cu O O La Cu O O La Cu O O La Cu O O La Cu O O La Cu O O La Cu O O La Cu O O La Cu O O La Cu O O La Cu O O La Cu O O La Cu O O La Cu O O La Cu O O La Cu O O La Cu O O La Cu O", "substrate_atoms": 80, "positions_from_the_learned_potential_A": [[3.73, 1.72, 6.76], [3.58, 8.6, 7.58], [5.5, 1.81, 8.11], [3.4, 4.3, 8.06], [0.26, 0.18, 8.09], [1.61, 6.61, 7.97], [5.1, 6.43, 8.41], [2.14, 1.36, 8.3], [0.98, 8.44, 9.37], [5.3, 3.24, 9.82], [1.85, 2.96, 9.92], [3.06, 9.31, 10.15], [0.27, 5.4, 10.26], [4.39, 7.4, 10.4], [-0.07, 1.0, 10.87], [-0.3, 7.91, 11.39], [2.95, 5.91, 11.7], [3.66, 3.18, 12.23], [5.08, 6.41, 12.72], [2.42, 8.5, 12.82], [6.36, 4.47, 13.01], [1.7, 1.25, 13.08], [5.12, 0.99, 13.32], [1.67, 5.41, 13.62], [1.01, 3.05, 14.35], [4.39, 7.48, 14.65], [0.98, 7.21, 14.89], [3.15, 4.0, 14.96], [-0.63, 9.6, 15.15], [4.43, 2.06, 15.25], [5.83, 5.28, 15.71], [6.56, 2.56, 16.25], [2.95, 0.57, 16.51], [2.79, 7.48, 17.05], [5.08, 1.07, 17.51], [2.42, 3.16, 17.61], [5.47, 8.77, 17.8], [0.81, 5.55, 17.87], [4.22, 5.28, 18.11], [1.67, 0.07, 18.41], [0.12, 7.35, 19.14], [4.39, 2.14, 19.44], [0.98, 1.88, 19.68], [2.25, 8.29, 19.75], [6.2, 4.26, 19.94], [3.53, 6.35, 20.04], [4.93, 9.58, 20.5], [5.67, 6.85, 21.04], [2.05, 4.87, 21.3], [2.79, 2.14, 21.84], [4.19, 5.37, 22.3], [1.52, 7.46, 22.4], [5.47, 3.43, 22.59], [0.81, 0.21, 22.66], [3.33, 9.58, 22.9], [0.78, 4.37, 23.2], [0.12, 2.01, 23.93], [3.5, 6.43, 24.23], [0.08, 6.17, 24.47], [2.25, 2.95, 24.54], [5.31, 8.56, 24.73], [3.53, 1.01, 24.83], [4.96, 4.25, 25.33], [5.66, 1.51, 25.86], [1.2, 9.16, 26.15], [1.89, 6.44, 26.67], [4.2, 0.03, 27.18], [1.54, 2.04, 27.28], [4.61, 7.75, 27.39], [-0.03, 4.46, 27.55], [3.33, 4.19, 27.73], [-0.14, 8.59, 28.1], [-0.42, 6.09, 29.08], [3.48, 1.05, 29.16], [0.26, 0.67, 29.6], [1.44, 7.27, 29.46], [5.35, 3.03, 29.5], [2.95, 5.6, 29.42], [4.02, 8.51, 30.1], [4.82, 5.73, 30.59], [2.9, 1.9, 49.24], [4.89, 2.9, 48.62], [1.58, 2.83, 48.5], [2.2, 7.0, 47.85], [4.72, 3.0, 46.28], [-0.01, 3.92, 45.48], [3.4, 3.93, 45.51], [2.08, 4.85, 44.72], [-0.21, 4.04, 43.05], [1.89, 4.97, 42.31], [3.32, 1.76, 42.31], [3.97, 5.9, 41.57], [1.75, 5.0, 39.87], [1.87, 2.72, 39.13], [0.43, 5.93, 39.12], [3.96, 3.65, 38.38], [1.75, 2.78, 36.72], [3.8, 3.75, 35.99], [0.41, 3.74, 36.07], [1.07, 7.95, 35.02], [3.73, 3.86, 33.62], [5.93, 4.69, 33.02], [2.4, 4.9, 33.05], [1.01, 5.81, 32.45], [4.88, 5.11, 49.24], [0.04, 6.11, 48.62], [3.56, 6.04, 48.5], [5.07, 0.58, 47.85], [-0.13, 6.21, 46.28], [1.97, 7.13, 45.48], [5.38, 7.14, 45.51], [4.06, 8.06, 44.72], [1.77, 7.25, 43.05], [3.86, 8.18, 42.31], [5.3, 4.97, 42.31], [5.95, 9.11, 41.57], [3.73, 8.21, 39.87], [3.85, 5.93, 39.13], [2.41, 9.14, 39.12], [5.93, 6.87, 38.38], [3.66, 6.07, 36.67], [5.82, 6.98, 35.99], [2.41, 7.01, 35.78], [3.85, 1.43, 35.03], [5.55, 7.06, 33.64], [0.72, 8.03, 32.62], [4.15, 8.05, 33.16], [2.94, 9.0, 32.19], [0.03, 8.32, 49.24], [2.02, 9.32, 48.62], [5.53, 9.25, 48.5], [0.22, 3.79, 47.85], [1.85, 9.42, 46.28], [4.84, 0.71, 45.48], [1.42, 0.72, 45.51], [0.1, 1.64, 44.72], [4.64, 0.83, 43.05], [-0.09, 1.76, 42.31], [0.45, 8.18, 42.31], [2.0, 2.69, 41.57], [6.6, 1.79, 39.87], [5.82, 9.14, 39.13], [5.28, 2.72, 39.12], [1.98, 0.44, 38.38], [5.61, 9.28, 36.67], [1.77, 0.53, 35.9], [5.18, 0.5, 35.81], [5.91, 4.68, 35.37], [1.42, 0.75, 33.43], [3.49, 1.69, 32.73], [0.07, 1.6, 32.56], [5.56, 2.59, 31.8]], "relaxed_positions_A": [[3.73, 1.72, 6.76], [3.58, 8.6, 7.58], [5.5, 1.81, 8.11], [3.4, 4.3, 8.06], [0.26, 0.18, 8.09], [1.61, 6.61, 7.97], [5.1, 6.43, 8.41], [2.14, 1.36, 8.3], [0.98, 8.44, 9.37], [5.3, 3.24, 9.82], [1.85, 2.96, 9.92], [3.06, 9.31, 10.15], [0.27, 5.4, 10.26], [4.39, 7.4, 10.4], [-0.07, 1.0, 10.87], [-0.3, 7.91, 11.39], [2.95, 5.91, 11.7], [3.66, 3.18, 12.23], [5.08, 6.41, 12.72], [2.42, 8.5, 12.82], [6.36, 4.47, 13.01], [1.7, 1.25, 13.08], [5.12, 0.99, 13.32], [1.67, 5.41, 13.62], [1.01, 3.05, 14.35], [4.39, 7.48, 14.65], [0.98, 7.21, 14.89], [3.15, 4.0, 14.96], [-0.63, 9.6, 15.15], [4.43, 2.06, 15.25], [5.83, 5.28, 15.71], [6.56, 2.56, 16.25], [2.95, 0.57, 16.51], [2.79, 7.48, 17.05], [5.08, 1.07, 17.51], [2.42, 3.16, 17.61], [5.47, 8.77, 17.8], [0.81, 5.55, 17.87], [4.22, 5.28, 18.11], [1.67, 0.07, 18.41], [0.12, 7.35, 19.14], [4.39, 2.14, 19.44], [0.98, 1.88, 19.68], [2.25, 8.29, 19.75], [6.2, 4.26, 19.94], [3.53, 6.35, 20.04], [4.93, 9.58, 20.5], [5.67, 6.85, 21.04], [2.05, 4.87, 21.3], [2.79, 2.14, 21.84], [4.19, 5.37, 22.3], [1.52, 7.46, 22.4], [5.47, 3.43, 22.59], [0.81, 0.21, 22.66], [3.33, 9.58, 22.9], [0.78, 4.37, 23.2], [0.12, 2.01, 23.93], [3.5, 6.43, 24.23], [0.08, 6.17, 24.47], [2.25, 2.95, 24.54], [5.31, 8.56, 24.73], [3.53, 1.01, 24.83], [4.94, 4.25, 25.29], [5.67, 1.53, 25.86], [1.15, 9.16, 26.09], [1.9, 6.46, 26.61], [4.18, 0.06, 27.11], [1.52, 2.04, 27.22], [4.56, 7.75, 27.31], [-0.02, 4.46, 27.46], [3.31, 4.2, 27.63], [-0.17, 8.6, 28.02], [-0.46, 6.14, 28.92], [3.44, 1.11, 29.11], [0.18, 0.69, 29.49], [1.42, 7.3, 29.36], [5.32, 3.06, 29.35], [2.88, 5.59, 29.37], [3.95, 8.52, 29.95], [4.8, 5.76, 30.47], [3.05, 1.86, 49.13], [5.04, 2.86, 48.51], [1.72, 2.79, 48.39], [2.34, 6.96, 47.74], [4.86, 2.96, 46.17], [0.14, 3.88, 45.37], [3.54, 3.89, 45.4], [2.23, 4.82, 44.61], [-0.06, 4.0, 42.94], [2.03, 4.93, 42.2], [3.46, 1.72, 42.2], [4.12, 5.87, 41.46], [1.9, 4.96, 39.76], [2.01, 2.68, 39.02], [0.58, 5.89, 39.01], [4.1, 3.62, 38.27], [1.82, 2.78, 36.61], [3.89, 3.74, 35.86], [0.5, 3.75, 35.95], [1.14, 7.96, 34.9], [3.78, 3.87, 33.5], [5.99, 4.72, 32.86], [2.46, 4.92, 32.91], [1.09, 5.85, 32.33], [5.02, 5.07, 49.13], [0.19, 6.07, 48.51], [3.7, 6.0, 48.39], [5.22, 0.54, 47.74], [0.01, 6.17, 46.17], [2.11, 7.09, 45.37], [5.52, 7.11, 45.4], [4.2, 8.03, 44.61], [1.91, 7.21, 42.94], [4.01, 8.14, 42.2], [5.44, 4.93, 42.2], [6.1, 9.08, 41.46], [3.87, 8.17, 39.76], [3.99, 5.89, 39.02], [2.55, 9.11, 39.01], [6.08, 6.83, 38.27], [3.72, 6.07, 36.56], [5.88, 6.98, 35.85], [2.47, 7.01, 35.68], [3.94, 1.42, 34.91], [5.59, 7.07, 33.51], [0.74, 8.06, 32.47], [4.21, 8.05, 32.97], [2.97, 9.0, 32.06], [0.17, 8.29, 49.13], [2.16, 9.28, 48.51], [5.68, 9.22, 48.39], [0.37, 3.75, 47.74], [1.99, 9.39, 46.17], [4.99, 0.67, 45.37], [1.57, 0.68, 45.4], [0.25, 1.6, 44.61], [4.79, 0.79, 42.94], [0.05, 1.72, 42.2], [0.59, 8.14, 42.2], [2.14, 2.65, 41.46], [6.75, 1.75, 39.76], [5.97, 9.1, 39.02], [5.42, 2.68, 39.01], [2.12, 0.4, 38.27], [5.69, 9.29, 36.58], [1.84, 0.54, 35.75], [5.25, 0.49, 35.72], [6.0, 4.68, 35.23], [1.47, 0.8, 33.28], [3.59, 1.69, 32.6], [0.14, 1.64, 32.38], [5.62, 2.64, 31.62]], "largest_force_eV_per_A": 0.016}, "notes_on_the_results": {"warnings": ["NdCuS₂'s bare levels, and so the dipole, are those of its partly filled plane, and may be far from a real surface's. So may the line-up, where the crystals hardly bond.", "In the slab of LaCuO₂, the elements' potentials have shifted from the bulk's by amounts that differ by 0.34 eV, and their mean places its edges."]}, "run_times": ["structure search with the learned potential PET-MAD and D3 (152 atoms): 226 s on 16 vCPUs (AMD EPYC).", "r²SCAN+rVV10 potentials and edges of a bulk crystal in our DFT code, 2 runs (4 to 16 atoms): 9 to 11 s each on 16 vCPUs (Intel Xeon).", "HSE06 band edges of a bulk crystal in our DFT code (16 atoms): 49 s on 16 vCPUs (Intel Xeon).", "HSE06 band edges of a bulk crystal in our DFT code (4 atoms): 7 s on 16 vCPUs (AMD EPYC).", "r²SCAN+rVV10 relaxation of a slab in our DFT code, 3 runs (72 to 152 atoms): 127 to 4,076 s each on 16 vCPUs (Intel Xeon).", "r²SCAN+rVV10 single point of a slab in our DFT code, 3 runs (72 to 152 atoms): 82 to 297 s each on 16 vCPUs (Intel Xeon)."]}